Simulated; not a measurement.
{"what": "One Ar atom of 50 eV hits β-Si₃N₄(0001) with 6.0 OH and 6.0 NH per nm², along the normal, as an ion from a plasma would", "aimed_at": "a point 0.1 Å from the highest Si atom", "series": "Other records change one of the energy, the projectile, the angle, the aim and the surface.", "method": "Born–Oppenheimer dynamics on r²SCAN forces from plane-wave PAW DFT in VASP, at a cutoff of 400 eV, with the PAW files Si_GW, N_GW_new, H_GW, O_GW_new and Ar_GW, the Γ point, Gaussian smearing of 0.08 eV and no dipole correction. Our script moved the atoms by velocity Verlet, with a varying time step. The slab was relaxed in r²SCAN, to forces of 0.04 eV/Å, and starts at rest, with no thermal or zero-point motion. The Ar arrives as a neutral atom with 50 eV far from the surface, and stands for an ion that has been neutralised on its way in. The atoms at the slab's back are on weak springs, with friction and a mass of at least 16 daltons, so that they take up the shock as a deep solid would. Atoms over 4.9 Å to the side of the first contact have a weaker friction, which takes up what would have spread sideways, unless the projectile has touched them or they're off their sites. Spin-polarised states are tried as atoms come loose. They're also tried every 70 steps while a bond is broken. If a trial's state is lower, and the atom or group that gains the moment is loose, that gets the difference back as motion, having been pulled back by too high a state. Otherwise the difference is lost. Whatever comes clear of the slab is taken out of the cell, and its energy is corrected for the rest of its way by calculating it and the slab apart. The run ends 60 fs after the last atom had 1 eV or was on its way out, or at a limit of time or steps. It goes on for up to 510 fs after the hardest collision while a halogen, or a projectile heavier than He, is driven in and most of the energy is potential, since it may then rebound. If a bond has changed, an atom other than H is over 2 Å from its place, or the slab has gained or lost an atom, it's then relaxed with its back held, which is a sudden quench.", "surface": "The slab was cut from the bulk crystal, with five atomic planes. Its lowest layers are held at the bulk's places, and their cut bonds are capped with H. Its top was annealed with the learned potential PET-MAD-S 1.6, and r²SCAN+rVV10 then chose among several forms. The crystal's own narrow channels run straight through the slab, to its held back. Its lowest empty level lies at its back. The cell is Si₄₅N₆₀O₉H₃₆, over 150 Å², and 8.3 Å thick. Here only 60 atoms count as its back, and the rest are free.", "known_errors": "This is one trajectory, and no yield or mean. The first collision changes smoothly with the aim and the energy, but what leaves and what damage stays can change wholly with a shift of a few tenths of an Å, as a real surface's vibrations would bring. The surface is undamaged, where one under a plasma is soon disordered. The electrons stay in their ground state, so an ion's neutralisation energy and any heating of the electrons are left out. Along the part of its path that lies no more than 1 Å outside the slab, Lindhard and Scharff's formula puts the projectile's loss to them at 1.0 eV (2% of its energy), which is only a rough guide for so slow an atom, and ignores the slab's gap, which should lessen it. The usual cells' sizes and frictions were tested with the learned potential NEP89 and a ZBL repulsion, on 780 impacts of Ar at 25 to 75 eV on 13 surfaces, against cells of about 800 to 1,500 atoms, which for the amorphous ones were wider but no deeper. The projectile's fate was the same in 97%, and the energy that it kept differed by a mean 0.4% of the impact's. Where either cell lost an atom off its top, both lost as many in about 70%. The counts of broken bonds differed by 28% of their mean. This sort of impact hasn't been checked against measurements.", "depths": "Depths count down from the host's top, which is the highest atom of its own elements in the slab at rest, outside any loose molecule, and are negative above that. Bonds are judged by distance.", "first_atoms_near_the_line_of_flight_in_r²SCAN": [{"atom": "O", "depth_Å": -1.19, "off_the_line_by_Å": 0.96, "bonded_to": "1 Si and 1 H", "its_shortest_bond_Å": 0.98, "Bader_charge_e": -1.5}, {"atom": "H", "depth_Å": -1.09, "off_the_line_by_Å": 1.84, "bonded_to": "1 O", "its_shortest_bond_Å": 0.98, "Bader_charge_e": 0.69}, {"atom": "Si", "depth_Å": 0.13, "off_the_line_by_Å": 0.1, "bonded_to": "3 N and 1 O", "its_shortest_bond_Å": 1.63, "Bader_charge_e": 3.11}, {"atom": "N", "depth_Å": 0.0, "off_the_line_by_Å": 1.65, "bonded_to": "3 Si", "its_shortest_bond_Å": 1.72, "Bader_charge_e": -2.3}], "outcome_in_r²SCAN": "The Ar is reflected, and keeps 3.64 eV (7.3% of its energy). Knocked off the top: H₂O. Once relaxed, atoms of the slab that have moved by over 1 Å: 1 H (it began 1.1 Å above the host's top). The furthest move is 1.75 Å. Bonds between its remaining atoms that are broken: none. New ones: none.", "the_trajectory_in_r²SCAN": {"fs": 254, "steps": 297, "the_projectile's_greatest_depth_Å": -0.91, "its_closest_approaches_Å": {"H": 1.89, "N": 1.88, "O": 1.56, "Si": 1.51}, "what_came_clear": [{"what": "Ar", "through": "the top", "clear_after_fs": 142, "kinetic_energy_far_away_eV": 3.64, "degrees_from_the_normal": 11, "turned_by_degrees": 169, "cost_of_the_rest_of_its_way_when_taken_out_eV": 0.0}, {"what": "H₂O", "through": "the top", "clear_after_fs": 142, "from_depths_Å": [-0.5, -1.2, -1.1], "kinetic_energy_far_away_eV": 1.74, "degrees_from_the_normal": 25, "cost_of_the_rest_of_its_way_when_taken_out_eV": 0.05, "kinetic_energy_of_spinning_and_vibrating_then_eV": 0.73}], "greatest_kinetic_energy_of_one_of_the_slab's_atoms_eV": {"Si": {"in_the_trajectory": 8.45, "from_a_head-on_collision_of_two_free_atoms": 48.48}, "N": {"in_the_trajectory": 5.47, "from_a_head-on_collision_of_two_free_atoms": 38.44}, "H": {"in_the_trajectory": 2.21, "from_a_head-on_collision_of_two_free_atoms": 4.8}, "O": {"in_the_trajectory": 12.95, "from_a_head-on_collision_of_two_free_atoms": 40.84}}, "where_the_energy_is_at_the_end_eV": {"the_motion_of_all_that_left": 6.11, "the_motion_of_all_that_stayed": 8.59, "potential_energy": 14.59, "taken_up_by_friction": 21.59, "lost_by_the_total's_error": -0.87}, "some_steps": {"columns": ["fs", "the projectile's depth, Å", "its kinetic energy, eV", "its nearest atom, Å", "the slab's kinetic energy, eV", "the potential energy, eV"], "rows": [[0.8, -4.36, 50.01, "O 3.31", 0.0, -0.01], [5.0, -3.71, 49.85, "O 2.70", 0.0, 0.14], [9.2, -3.06, 48.43, "O 2.12", 0.03, 1.51], [13.4, -2.43, 41.52, "O 1.67", 1.07, 7.39], [18.9, -1.74, 28.69, "O 1.67", 10.64, 10.62], [25.7, -1.12, 11.26, "Si 1.51", 17.13, 21.67], [39.1, -0.94, 3.04, "H 1.98", 21.4, 25.59], [73.5, -1.93, 2.96, "O 2.85", 16.06, 27.51], [89.3, -2.54, 3.35, "H 2.48", 17.74, 23.52], [104.4, -3.15, 3.51, "H 3.08", 18.09, 21.4], [134.1, -4.36, 3.6, "O 2.97", 17.15, 18.83], [174.9, null, null, null, 11.5, 18.19], [215.9, null, null, null, 10.32, 15.93]]}}, "the_hardest_collision": {"about": "The step with the greatest force on the projectile, before anything had left. Its potential energy counts from the slab at rest and the projectile far away, and is a single point in each method on r²SCAN's structures.", "fs": 25.7, "depth_Å": -1.12, "nearest_atom": "Si", "distance_Å": 1.51, "r²SCAN_force_eV_per_Å": 46.4, "the_projectile's_kinetic_energy_eV": 11.26, "potential_energy_eV": {"r²SCAN": 21.67, "r²SCAN+rVV10": 21.47, "PBEsol": 20.56, "RPBE": 22.36}, "the_methods'_spread": "1.80 eV, which is 4% of the impact's energy"}, "afterwards": {"about": "The slab was relaxed in r²SCAN to forces of 0.06 eV/Å, which can leave a few tenths of an eV of strain. The lasting energy is that of this slab, and of each atom or group that was taken out, relaxed and at rest, over the untouched slab's and the free projectile's. The other methods' are single points on r²SCAN's structures.", "lasting_energy_eV (negative is downhill)": {"r²SCAN": 4.17, "r²SCAN+rVV10": 4.31, "PBEsol": 4.04, "RPBE": 3.38}, "methods_on_its_sign": "they agree", "starting_places_with_no_like_atom_within_1_Å": "1 O and 3 H", "the_furthest_moves_of_over_1_Å": ["H from 0.24 5.77 1.09 to 0.45 7.26 1.99"]}, "starting_structure": {"about": "36 atoms at and beneath the first contact, relaxed in r²SCAN. All places are in Cartesian Å, with x and y from the aim, and z from the host's top. The line of flight crosses x = y = 0 at z = -0.13.", "cell": [[-6.579, 11.395, 0.0], [-13.158, 0.0, 0.0], [0.0, 0.0, 22.3]], "r²SCAN_gap_on_these_k-points_eV": 4.85, "atoms": ["O -1.45 2.88 1.19", "O 0.42 -0.86 1.19", "O 2.72 2.63 1.18", "O -3.86 -1.17 1.19", "H 0.24 -1.82 1.09", "H -2.94 -0.84 1.09", "H -2.19 3.51 1.10", "H 4.39 -0.29 1.09", "H -2.10 0.88 0.49", "H 2.47 -0.43 0.49", "H 1.32 -3.41 0.49", "H 1.32 4.19 0.49", "N 0.56 1.55 0.00", "Si -0.09 -0.03 -0.13", "Si 2.26 1.77 -0.13", "Si -0.48 2.91 -0.12", "N -1.80 0.16 -0.17", "N 2.95 0.19 -0.17", "N 0.54 4.29 -0.17", "N 0.54 -3.31 -0.17", "N 2.76 -2.25 -1.47", "N -3.82 1.55 -1.47", "Si 1.04 -2.44 -1.58", "Si -2.80 0.15 -1.58", "Si 3.45 -0.66 -1.58", "N 0.31 -0.87 -1.59", "N -1.41 2.98 -1.59", "N 2.79 2.54 -1.59", "N -3.79 -1.26 -1.59", "N 0.56 1.55 -3.02", "Si -0.12 -0.04 -3.05", "N -1.85 0.14 -3.04", "Si 2.28 1.75 -3.05", "Si -0.47 2.94 -3.05", "N 2.99 0.16 -3.04", "N 0.56 -3.26 -3.04"]}, "run_times": ["r²SCAN relaxation in VASP (150 atoms): 585 s on 32 vCPUs (AMD EPYC).", "single points of a free atom or molecule in VASP, in several spin states (r²SCAN), 3 runs (1 to 4 atoms): 32 to 70 s each on 16 vCPUs (AMD EPYC).", "a leg of a r²SCAN trajectory in VASP, 3 runs (151 atoms): 435 to 7,262 s each on 32 vCPUs (Intel Xeon).", "single points in VASP (r²SCAN, r²SCAN+rVV10, PBEsol, RPBE), 3 runs (147 to 151 atoms): 179 to 335 s each on 32 vCPUs (AMD EPYC).", "single points of a free atom or molecule in VASP, in several spin states (r²SCAN, r²SCAN+rVV10, PBEsol, RPBE), 2 runs (1 to 3 atoms): 54 to 80 s each on 16 vCPUs (AMD EPYC, Intel Xeon).", "r²SCAN relaxation in VASP, after an impact (147 atoms): 2,574 s on 32 vCPUs (AMD EPYC).", "r²SCAN relaxation in VASP, after an impact (3 atoms): 173 s on 4 vCPUs (AMD EPYC).", "r²SCAN single point in VASP, with Bader's charges by critic2 (150 atoms): 212 s on 32 vCPUs (Intel Xeon)."]}